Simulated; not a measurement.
{"formula": "Zr4PTe4", "space_group": "C2/m", "property": "Bader charges", "method": {"name": "r²SCAN+rVV10, with Bader's analysis of the density", "program": "our DFT code", "known_error": "In our tests on over 100 crystals, our DFT code's and VASP's mean charges of an element differed by 0.01 e in the median, and by about 0.3 e at most, in perchlorates, where our DFT code's match a calculation with all the electrons."}, "notes": ["Sites are numbered by element in the order of the structure's list, and are given only where an element's atoms differ by 0.05 e or more.", "A Bader charge is not an oxidation state: in a salt it's usually smaller, and in an alloy it also counts how the atoms share the space.", "Our own script averages the atoms' charges, and gives any maximum of the density on a bond between two like atoms of a non-metal or metalloid to those atoms.", "Electrons between the atoms, as in an electride, count as an atom's unless the density has a maximum there.", "The values leave out spin–orbit coupling."], "structure": {"cell": {"a": 13.499, "b": 3.96, "c": 9.919, "beta": 120.45}, "sites": [["Zr", "4i", 0.1749, 0, 0.2631], ["Zr", "4i", 0.4214, 0, 0.0817], ["P", "2a", 0, 0, 0], ["Te", "4i", 0.1911, 0, 0.7989], ["Te", "4i", 0.3966, 0, 0.5902]], "relaxed_in": "r²SCAN+rVV10", "starting_structure": "a guess, made by putting other elements into another crystal's structure, and relaxing or resizing it with learned potentials"}, "values": {"mean_charges_e": {"Zr": 1.59, "P": -2.16, "Te": -1.05}, "charges_of_unlike_sites_e": {"Te1": -1.1, "Te2": -1.0}, "mean_basin_volumes_Å3": {"Zr": 15.2, "P": 23.9, "Te": 35.9}}, "ground_state": {"method": "r²SCAN+rVV10", "program": "our DFT code", "energy_above_hull_meV_per_atom": 0, "magnetic_order": "none"}, "run_times": {"this_property": ["Our DFT code, r²SCAN+rVV10 single point with Bader charges (9 atoms, 432 k-points): 19 s on 16 vCPUs (AMD EPYC)."]}}